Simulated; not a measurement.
{"formula": "Sr2LuOsO6", "space_group": "P2_1/c", "property": "magnetic ground state among collinear orders", "method": {"name": "r²SCAN", "program": "dft", "known_error": "On insulators without a U in our tests, it told rightly whether a magnet has a net moment or is an antiferromagnet in 124 of 135, missed measured ordered moments by 0.4 μB on average, and gave an order to 9 of 22 that really have none. Its competing phases and elements may have used any of our builds. Put on one zero, their energies agreed within 0.13 meV per atom in nine of ten, but about one magnetic run in fifty ended in another state."}, "notes": ["The moments are spins alone, and a site's is that within a sphere whose radius is about 0.4 of its atom's shortest bond. That holds only a third to three quarters of a 4d or 5d ion's spin.", "A label such as O1 counts that element's sites, in the structure's order.", "The values with spin–orbit coupling rest on a further run, with no atom moved and the spins started along c. All the others leave it out.", "The magnetic orders were compared without spin–orbit coupling, which is strong on Os, and can change which is lowest."], "caution": "Some of these results are doubtful; see the notes after them.", "structure": {"cell": {"a": 5.745, "b": 5.763, "c": 9.934, "beta": 125.12}, "sites": [["Sr", "4e", 0.2564, 0.0285, 0.7507], ["Lu", "2a", 0, 0, 0], ["Os", "2d", 0.5, 0, 0.5], ["O", "4e", 0.1982, 0.0133, 0.2632], ["O", "4e", 0.2646, 0.7051, 0.0338], ["O", "4e", 0.3316, 0.2295, 0.0347]], "relaxed_in": "r²SCAN", "starting_structure": "a guess, made by putting other elements into another crystal's structure, and relaxing or resizing it with learned potentials"}, "values": {"magnetic_order": "antiferromagnetic", "kind_of_order_is_decided_in_this_method": true, "net_moment_μB_per_formula_unit": 0.0, "site_moments_μB": {"Os": [1.36, -1.36], "O1": [0.1, -0.1], "O2": [0.11, -0.11], "O3": [0.1, -0.1]}, "with_spin_orbit": {"sizes_of_spin_moments_μB": {"Os": 1.31}}, "without_it_on_the_same_k_points": {"sizes_of_spin_moments_μB": {"Os": 1.36}}, "list_of_orders": [{"order": "the ground state's order (spins opposed in 2/3 of the Os–Os pairs at 5.75 Å)", "energy_meV_per_magnetic_atom": -51}, {"order": "spins opposed in half of the Os–Os pairs at 5.75 Å", "energy_meV_per_magnetic_atom": -43}, {"order": "spins opposed in 1/3 of the Os–Os pairs at 5.75 Å", "energy_meV_per_magnetic_atom": -28}, {"order": "parallel spins", "energy_meV_per_magnetic_atom": 0}]}, "ground_state": {"method": "r²SCAN", "program": "dft", "energy_above_hull_meV_per_atom": 0}, "notes_on_the_results": {"notes": ["By their coarse meshes of k-points, the list's energies can be several meV off.", "With no atom moved, an order that alternates from cell to cell lies 1.2 meV per Os lower than the order that the search found.", "Spins are opposed in 2/3 of the Os–Os pairs at 5.75 Å and in none at 8.13 Å. The spins form alternating (001) layers, 4.1 Å apart.", "This is the lowest state found from nine collinear starts. The list's distances and energies, per Os, are from rougher runs with fewer k-points, on the structure relaxed from parallel spins. With the two compared states relaxed and with the full k-points, this state lies 52 meV per Os below parallel spins. The list leaves out further states, from −38 up.", "Without a U, the gap in r²SCAN of a compound with moments on an open d shell can be several times too narrow."]}}